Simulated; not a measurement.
{"series": "Pairs of As on a site of Si with a defect on a site of Si in silicon, at the charge +1", "what_changes": "the partner", "about": "These values are gathered from the members' own records, and the series may have further members that aren't given here. A pair of members is compared in the methods that have both. The methods disagree on it if two put it in opposite orders, each by more than any stated margin, and it's otherwise too close to tell if one is within that margin. Signs are counted likewise. A percentage is null where the mean size is within the margin. Agreement between methods doesn't show that they're right.", "quantities": [{"quantity": "the relaxation volume with the Fermi level tied to the conduction band's edge, in Å³", "methods_and_checks": ["Plane-wave PAW DFT, from supercells' stresses, with each method on its own lattice. Against measurements, and as a share of their mean size, HSE06 missed the volumes of 12 dopants in Si, Ge, GaAs and diamond by 20% on average, the pressure shifts of 16 levels in Si, Ge, GaAs and InP by 19%, and the traceless dipoles of 6 defects in Si and diamond by 26%, with every clear sign right. Most of those levels' shifts are largely the band's own. No other host was checked, and so no oxide or nitride."], "members": [{"member": "As on a site of Si", "note": "In the search this pair lay above its separated parts at every Fermi level, so it isn't bound, and would last only while they can't move.", "HSE06": 3.4, "DD-r²SCAN": 3.5, "r²SCAN": 3.5, "HSEsol": 2.7}, {"member": "C on a site of Si", "note": "In the search this pair lay above its separated parts at every Fermi level, so it isn't bound, and would last only while they can't move.", "HSE06": -24.3, "DD-r²SCAN": -23.6, "r²SCAN": -23.4}, {"member": "Pt on a site of Si", "HSE06": -2.8, "DD-r²SCAN": -2.6, "r²SCAN": -2.3}, {"member": "S on a site of Si", "HSE06": 0.6, "DD-r²SCAN": 0.8, "r²SCAN": 0.9}, {"member": "Se on a site of Si", "HSE06": 5.6, "DD-r²SCAN": 6.1, "r²SCAN": 6.2}, {"member": "Te on a site of Si", "HSE06": 12.2, "DD-r²SCAN": 12.7, "r²SCAN": 12.8}, {"member": "Zn on a site of Si", "HSE06": 3.0, "DD-r²SCAN": 2.0, "r²SCAN": 1.6}, {"member": "a vacancy of Si", "HSE06": -14.5, "HSEsol": -16.2}], "agreement": {"margin": 0.7, "all methods": {"on_each_member's_sign": {"agree": 7, "disagree": 0, "too_close_to_tell": 1}, "on_each_pair's_order": {"agree": 20, "disagree": 0, "too_close_to_tell": 2}}, "DD-r²SCAN against HSE06": {"on_each_member's_sign": {"agree": 6, "disagree": 0, "too_close_to_tell": 1}, "on_each_pair's_order": {"agree": 20, "disagree": 0, "too_close_to_tell": 1}, "mean_difference": 0.171, "mean_absolute_difference_as_percent_of_the_mean_size": 6.2, "mean_absolute_difference_in_changes_between_members_as_percent_of_their_mean_size": 4.8}, "r²SCAN against HSE06": {"on_each_member's_sign": {"agree": 6, "disagree": 0, "too_close_to_tell": 1}, "on_each_pair's_order": {"agree": 19, "disagree": 0, "too_close_to_tell": 2}, "mean_difference": 0.229, "mean_absolute_difference_as_percent_of_the_mean_size": 8.5, "mean_absolute_difference_in_changes_between_members_as_percent_of_their_mean_size": 6.4}, "HSEsol against HSE06": {"on_each_member's_sign": {"agree": 2, "disagree": 0}, "on_each_pair's_order": {"agree": 1, "disagree": 0}, "mean_difference": -1.2, "mean_absolute_difference_as_percent_of_the_mean_size": 13.4, "mean_absolute_difference_in_changes_between_members_as_percent_of_their_mean_size": 5.6}}}]}